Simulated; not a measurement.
{"series": "Tensile strength of grain boundaries of Cu (fcc) with Cl", "what_changes": "the boundary, and with it the coverage", "about": "These values are gathered from the members' own records, and the series may have further members that aren't given here. A pair of members is compared in the methods that have both. The methods disagree on it if two put it in opposite orders, each by more than any stated margin, and it's otherwise too close to tell if one is within that margin. Signs are counted likewise. A percentage is null where the mean size is within the margin. Agreement between methods doesn't show that they're right.", "quantities": [{"quantity": "the ideal tensile strength, in GPa", "methods_and_checks": ["Plane-wave PAW DFT in VASP 6.6.1 (our patched build, which its runs name), at 0 K, without vibrations or spin–orbit coupling. A periodic bicrystal is stretched along its boundaries' normal, with its width held at the bulk's and no shear strain, and its atoms are relaxed at each step. The strength is the highest normal stress on that path. r²SCAN, PBEsol and RPBE each have a path of their own, on their own lattice and with their own random shaking. The cell is too small for a crack or a dislocation to start locally, so this is an ideal strength, far above a real one. In our tests, other shaking and a finer k-mesh changed 15 strengths of six boundaries by a median 2%, but one by over 10% (Cu with Bi), and moved Cu's stresses before the peak by up to 9% of its strength, and Al's by about 5%. Merely rerunning an Ir boundary that rearranges changed its strength by up to 12%. Doubling the cell's narrow side lowered the strength of Mo's Σ5 (310) by 11%, and made the Σ3 (111) of Mo and W give way sooner too, but didn't change that of NiAl's Σ5 (310). A second code, our DFT code, with the unstretched cell's height and shear relaxed, gave seven r²SCAN strengths from 5% lower to 0.5% higher. This sort passed its lab check, of the sign of a guest's effect in metals, but with no margin. By the median of two or three boundaries, r²SCAN had the right sign for 36 of 37 pairs of guest and metal that mechanical tests find embrittled, and for 4 of 6 that they find strengthened. Three of those six changes are within 2% of zero, and it wrongly has Th weaken Ir by about 30%. Two more pairs had too few values. Most of the measurements are loose, and the strengths' sizes are unchecked."], "members": [{"member": "Σ5 (210)[001] symmetric tilt boundary, at 7.0 atoms per nm²", "note": "In r²SCAN, PBEsol and RPBE, the boundary with Cl had parted by its highest stress, with no bond left between the grains' own atoms, so that stress is what the guest's own bonds bear across the gap, and not what the intact boundary bore.", "r²SCAN": 9.9, "PBEsol": 15.0, "RPBE": 10.6}, {"member": "Σ5 (310)[001] symmetric tilt boundary, at 4.9 atoms per nm²", "note": "In r²SCAN, PBEsol and RPBE, the boundary with Cl left its starting form before its highest stress, as neighbours slid by over 1 Å, so that is a rearranged structure's.", "r²SCAN": 8.7, "PBEsol": 11.6, "RPBE": 5.9}], "agreement": {"margin": 0.8, "all methods": {"on_each_member's_sign": {"agree": 2, "disagree": 0}, "on_each_pair's_order": {"agree": 1, "disagree": 0}}, "PBEsol against r²SCAN": {"on_each_member's_sign": {"agree": 2, "disagree": 0}, "on_each_pair's_order": {"agree": 1, "disagree": 0}, "mean_difference": 4.0, "mean_absolute_difference_as_percent_of_the_mean_size": 43.0, "mean_absolute_difference_in_changes_between_members_as_percent_of_their_mean_size": 183.3}, "RPBE against r²SCAN": {"on_each_member's_sign": {"agree": 2, "disagree": 0}, "on_each_pair's_order": {"agree": 1, "disagree": 0}, "mean_difference": -1.05, "mean_absolute_difference_as_percent_of_the_mean_size": 18.8, "mean_absolute_difference_in_changes_between_members_as_percent_of_their_mean_size": 291.7}}}, {"quantity": "its change from that of the clean boundary, in per cent", "methods_and_checks": ["Plane-wave PAW DFT in VASP 6.6.1 (our patched build, which its runs name), at 0 K, without vibrations or spin–orbit coupling. A periodic bicrystal is stretched along its boundaries' normal, with its width held at the bulk's and no shear strain, and its atoms are relaxed at each step. The strength is the highest normal stress on that path. r²SCAN, PBEsol and RPBE each have a path of their own, on their own lattice and with their own random shaking. The cell is too small for a crack or a dislocation to start locally, so this is an ideal strength, far above a real one. In our tests, other shaking and a finer k-mesh changed 15 strengths of six boundaries by a median 2%, but one by over 10% (Cu with Bi), and moved Cu's stresses before the peak by up to 9% of its strength, and Al's by about 5%. Merely rerunning an Ir boundary that rearranges changed its strength by up to 12%. Doubling the cell's narrow side lowered the strength of Mo's Σ5 (310) by 11%, and made the Σ3 (111) of Mo and W give way sooner too, but didn't change that of NiAl's Σ5 (310). A second code, our DFT code, with the unstretched cell's height and shear relaxed, gave seven r²SCAN strengths from 5% lower to 0.5% higher. This sort passed its lab check, of the sign of a guest's effect in metals, but with no margin. By the median of two or three boundaries, r²SCAN had the right sign for 36 of 37 pairs of guest and metal that mechanical tests find embrittled, and for 4 of 6 that they find strengthened. Three of those six changes are within 2% of zero, and it wrongly has Th weaken Ir by about 30%. Two more pairs had too few values. Most of the measurements are loose, and the strengths' sizes are unchecked."], "members": [{"member": "Σ5 (210)[001] symmetric tilt boundary, at 7.0 atoms per nm²", "note": "In r²SCAN, PBEsol and RPBE, the boundary with Cl had parted by its highest stress, with no bond left between the grains' own atoms, so that stress is what the guest's own bonds bear across the gap, and not what the intact boundary bore.", "r²SCAN": -48.3, "PBEsol": -29.8, "RPBE": -28.0}, {"member": "Σ5 (310)[001] symmetric tilt boundary, at 4.9 atoms per nm²", "note": "In r²SCAN, PBEsol and RPBE, the boundary with Cl left its starting form before its highest stress, as neighbours slid by over 1 Å, so that is a rearranged structure's.", "r²SCAN": -50.0, "PBEsol": -37.6, "RPBE": -53.4}], "agreement": {"margin": 10.0, "all methods": {"on_each_member's_sign": {"agree": 2, "disagree": 0}, "on_each_pair's_order": {"agree": 0, "disagree": 0, "too_close_to_tell": 1}}, "PBEsol against r²SCAN": {"on_each_member's_sign": {"agree": 2, "disagree": 0}, "on_each_pair's_order": {"agree": 0, "disagree": 0, "too_close_to_tell": 1}, "mean_difference": 15.4, "mean_absolute_difference_as_percent_of_the_mean_size": 31.4, "mean_absolute_difference_in_changes_between_members_as_percent_of_their_mean_size": null}, "RPBE against r²SCAN": {"on_each_member's_sign": {"agree": 2, "disagree": 0}, "on_each_pair's_order": {"agree": 0, "disagree": 0, "too_close_to_tell": 1}, "mean_difference": 8.45, "mean_absolute_difference_as_percent_of_the_mean_size": 24.1, "mean_absolute_difference_in_changes_between_members_as_percent_of_their_mean_size": null}}}]}